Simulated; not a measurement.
{"series": "Adsorption of the hydrides of group 15 on bare CoSi₂(111), ending in a Si–Co–Si trilayer", "what_changes": "the element", "about": "These values are gathered from the members' own records, and the series may have further members that aren't given here. A pair of members is compared in the methods that have both. The methods disagree on it if two put it in opposite orders, each by more than any stated margin, and it's otherwise too close to tell if one is within that margin. Signs are counted likewise. A percentage is null where the mean size is within the margin. Agreement between methods doesn't show that they're right.", "quantities": [{"quantity": "adsorption energy, in eV", "methods_and_checks": ["Plane-wave PAW DFT, with one adsorbate in a periodic slab's cell. A learned potential proposed the poses, r²SCAN+rVV10 relaxed the best, and the other functionals took its lowest structure, which they relaxed again on metals and left as it was elsewhere, so another form may be lower in them. Each value is for the lowest structure found in which the adsorbate stays whole, counted from the clean slab and the free adsorbate, and is negative for binding. A member that reacted in every start, or in effect in its lowest structure, is missing. Reactions weren't searched for and no barrier was calculated, so a member with no remark on a lower product may be only metastable too. Members can also differ in their cell, as each one's coverage shows, and unlike surfaces in their slab's thickness and in how fully they're ended."], "members": [{"member": "NH3", "note": "0.9 per nm²; N bonded to the surface's Si at 1.95 Å; its class is unchecked against measurements", "r²SCAN+rVV10": -1.19, "rev-vdW-DF2": -0.97, "vdW-DF2": -0.53, "RPBE": -0.6}, {"member": "PH3", "note": "0.9 per nm²; P bonded to the surface's Co at 2.15 Å; its class is unchecked against measurements", "r²SCAN+rVV10": -1.75, "rev-vdW-DF2": -1.46, "vdW-DF2": -0.73, "RPBE": -0.96}, {"member": "AsH3", "note": "0.9 per nm²; As bonded to the surface's Co at 2.29 Å; its class is unchecked against measurements", "r²SCAN+rVV10": -1.28, "rev-vdW-DF2": -1.0, "vdW-DF2": -0.32, "RPBE": -0.52}], "agreement": {"margin": 0.05, "all methods": {"on_each_member's_sign": {"agree": 3, "disagree": 0}, "on_each_pair's_order": {"agree": 2, "disagree": 1}}, "rev-vdW-DF2 against r²SCAN+rVV10": {"on_each_member's_sign": {"agree": 3, "disagree": 0}, "on_each_pair's_order": {"agree": 2, "disagree": 0, "too_close_to_tell": 1}, "mean_difference": 0.263, "mean_absolute_difference_as_percent_of_the_mean_size": 18.7, "mean_absolute_difference_in_changes_between_members_as_percent_of_their_mean_size": 12.5}, "vdW-DF2 against r²SCAN+rVV10": {"on_each_member's_sign": {"agree": 3, "disagree": 0}, "on_each_pair's_order": {"agree": 2, "disagree": 1}, "mean_difference": 0.88, "mean_absolute_difference_as_percent_of_the_mean_size": 62.6, "mean_absolute_difference_in_changes_between_members_as_percent_of_their_mean_size": 64.3}, "RPBE against r²SCAN+rVV10": {"on_each_member's_sign": {"agree": 3, "disagree": 0}, "on_each_pair's_order": {"agree": 2, "disagree": 1}, "mean_difference": 0.713, "mean_absolute_difference_as_percent_of_the_mean_size": 50.7, "mean_absolute_difference_in_changes_between_members_as_percent_of_their_mean_size": 35.7}}}]}